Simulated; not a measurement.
{"property": "nucleation of a metal on a surface: a small cluster, flat against heaped", "metal": "Ti", "atoms": 6, "substrate": "bare TiN(111), ending in Ti", "series": ["Ti clusters on bare TiN(111), ending in Ti, by the number of atoms", "Clusters of 6 atoms on bare TiN(111), ending in Ti, by the metal", "Clusters of 6 Ti atoms, by the substrate"], "slab": "The slab was cut from the bulk crystal, with 7 atomic layers, of which 4 are Ti. The lowest 3 are held at the bulk's places. A held layer of O covers its back. Its cell has 96 atoms. This slab's lowest state is magnetic in r²SCAN+rVV10, and more weakly so in RPBE, which wasn't checked against a measurement.", "method": "Plane-wave PAW DFT, with a dipole correction, a 3×3 k-mesh and 0.15 eV of Gaussian smearing, from which the energies are extrapolated to none. PBEsol (cutoff 510 eV) chose the structures. r²SCAN+rVV10 (570 eV) and RPBE (510 eV) relaxed those again wherever they give a value, with no wider search. All are on r²SCAN+rVV10's lattice. In the DFT code each final energy had a search for lower electronic states with collinear spins, which doesn't try every magnetic order. There is no spin–orbit, zero-point or thermal term, and no vibrations were calculated. The free atom is in each method's lowest state, which needn't be the real atom's.", "search": "The learned potentials PET-MAD-S v1.6.0 and PET-OMat-S v1.0.0 (with D3) and a third one relaxed 490 random, grown and altered starts, and any that split or came within 4.3 Å of its periodic image was dropped. PBEsol at 450 eV on a 2×2 k-mesh shifted off Γ began to relax 19 of their low structures, and went on with 7, of which 3 had the full settings. A potential also chose some of the relaxations' steps, but every structure here ends on DFT's own forces (at most 0.06 eV/Å, or 0.08 in the other relaxed methods).", "definitions": "A cluster is heaped if an atom sits on top of others, or stands over 1.2 Å above one and clearly further from the slab, so an upright one counts. Any other is called flat, and can be tilted, puckered or even three-dimensional. Either may be a saddle. One under which a bond of the slab has parted counts apart, as reacted. Reactions, alloying and defects weren't searched for. But for their difference, the energies are of the lower of flat and heaped, and a positive binding is a gain.", "known_errors": "This method missed our own marks against measurements. In r²SCAN+rVV10, dimers' binding on metals had a median error of 47% (0.09 eV; always guessing the measured median gives 34%), too strong in 6 of 14, with the right sign in 10 of 11 changes over 0.1 eV. Lone atoms' binding, nearly all on metals, had a median error of 26% (0.53 eV; always guessing the measured median gives 15%), too strong in 21 of 26, with the right sign in 48 of 62 changes over 0.1 eV. Whether the flat cluster of six is the lower gave the observed wetting in 50 of 59 pairs, and wrongly said 'wets' in 9 and 'does not wet' in 0, while guessing that metals alone are wetted gets 50. No nitride, silica or passivated face was among these. A search of twice the effort from another seed, on 25 random pairs of this sort, ended over 0.1 eV lower for 8 of 129 structures and as much higher for 1 (by at most 1.2 eV, or 11% of that one's binding against free atoms). It found 6 forms that the first hadn't, and missed 3. With a denser mesh (and a metal one layer thicker) or a wider sheet, the binding per atom of 12 clusters of four against free atoms moved by at most 0.09 eV (2%). Heaped less flat moved by at most 0.11 eV (10% of its mean size), but for one case whose new search missed the lowest heap, by 2.0 eV.", "doubts": ["Some of these results are doubtful; see the notes after them."], "energies_eV": {"heaped less flat, for the whole cluster (positive if flat is lower)": {"PBEsol": 0.97, "r²SCAN+rVV10": 1.11, "RPBE": 0.84}, "binding per atom, against lone adatoms": {"PBEsol": 0.53, "r²SCAN+rVV10": 0.2, "RPBE": 0.35}, "binding of the last atom, against a lone adatom": {"PBEsol": 0.55, "r²SCAN+rVV10": 0.17, "RPBE": 0.26}, "energy per atom over the bulk metal": {"PBEsol": 0.34, "r²SCAN+rVV10": 0.26, "RPBE": 0.27}, "binding per atom, against free atoms": {"PBEsol": 5.48, "r²SCAN+rVV10": 4.62, "RPBE": 4.55}, "binding against two clusters, of 4 and 2 atoms": {"PBEsol": 0.72, "r²SCAN+rVV10": 0.7, "RPBE": 0.66}, "binding against two clusters, of 3 and 3 atoms": {"PBEsol": 0.75, "r²SCAN+rVV10": 0.56, "RPBE": 0.51}}, "agreement_on_the_sign": {"heaped less flat, for the whole cluster (positive if flat is lower)": "all 3 methods agree", "binding per atom, against lone adatoms": "all 3 methods agree"}, "structures_in_PBEsol": {"surface_cell_ang": [[10.35, 0.0], [-5.17, 8.96]], "flat": {"shape": "planar", "raised_atoms": 0, "distances_between_neighbours_ang": [2.42, 2.6, 2.61, 2.73, 2.74, 2.76, 2.76, 2.92, 3.39, 3.43], "each_atom's_nearest_in_the_slab_ang": ["Ti 2.66, Ti 2.75, Ti 2.92", "Ti 2.73, Ti 2.73, Ti 2.84", "Ti 2.73, Ti 2.73, Ti 2.84", "Ti 2.56, Ti 2.82, Ti 2.84", "Ti 2.94, Ti 3.18, Ti 3.19", "Ti 2.66, Ti 2.75, Ti 2.90"], "heights_over_the_clean_slab's_highest_atom_but_H_ang": [2.2, 2.2, 2.2, 2.12, 2.59, 2.19], "largest_move_of_a_slab_atom_but_H_ang": 0.09, "atoms'_Hirshfeld_moments_muB": [0.0, 0.0, 0.0, 0.0, 0.0, 0.0], "moment_of_the_cell_muB": 0.0, "work_function_eV": 3.15, "binding_within_the_cluster_lifted_off_and_frozen_eV": 14.93, "binding_of_that_frozen_cluster_to_the_slab_eV": 17.95, "distance_to_its_periodic_image_ang": 5.5, "atoms_from_its_middle_ang": ["Ti 0.52 2.71 -0.05", "Ti -1.91 1.46 -0.05", "Ti -1.91 -1.46 -0.05", "Ti 2.58 0.02 -0.13", "Ti 0.21 -0.01 0.34", "Ti 0.52 -2.72 -0.06"], "nearest_slab_atoms_ang": ["Ti 3.93 0.00 -2.30", "Ti 1.38 1.46 -2.23", "Ti 1.38 -1.46 -2.23", "Ti -1.17 -2.95 -2.21", "Ti -1.18 2.96 -2.21", "Ti -1.18 0.00 -2.24", "Ti -3.72 -1.48 -2.24", "Ti -3.72 1.48 -2.24", "Ti 1.38 -4.45 -2.23", "Ti 1.39 4.45 -2.23", "N 2.25 0.00 -3.42"]}, "heaped": {"shape": "three-dimensional", "raised_atoms": 1, "distances_between_neighbours_ang": [2.21, 2.6, 2.64, 2.64, 2.65, 2.65, 2.79, 2.79, 3.03, 3.03, 3.3, 3.31], "each_atom's_nearest_in_the_slab_ang": ["Ti 2.74, Ti 2.77, Ti 2.96", "Ti 2.74, Ti 2.77, Ti 2.96", "Ti 2.58, Ti 2.85, Ti 2.85", "Ti 4.25", "Ti 2.69, Ti 2.88, Ti 2.91", "Ti 2.69, Ti 2.89, Ti 2.91"], "heights_over_the_clean_slab's_highest_atom_but_H_ang": [2.26, 2.26, 2.13, 3.99, 2.27, 2.27], "largest_move_of_a_slab_atom_but_H_ang": 0.09, "bader_charge_e": -0.64, "atoms'_Hirshfeld_moments_muB": [0.0, 0.0, -0.1, -0.3, 0.8, 0.8], "moment_of_the_cell_muB": 1.4, "work_function_eV": 3.3, "binding_within_the_cluster_lifted_off_and_frozen_eV": 16.91, "binding_of_that_frozen_cluster_to_the_slab_eV": 14.99, "distance_to_its_periodic_image_ang": 5.7, "atoms_from_its_middle_ang": ["Ti 0.40 1.90 -0.27", "Ti -1.85 0.60 -0.27", "Ti 0.64 -1.11 -0.40", "Ti 0.04 -0.07 1.46", "Ti 2.76 0.71 -0.26", "Ti -1.99 -2.04 -0.26"], "nearest_slab_atoms_ang": ["Ti 1.32 -2.30 -2.58", "Ti 1.32 0.65 -2.53", "Ti -1.23 -0.82 -2.53", "Ti -1.22 2.11 -2.50", "Ti 3.88 2.12 -2.51", "Ti -3.78 -2.30 -2.51", "Ti -1.24 -3.74 -2.49", "Ti 3.86 -0.79 -2.49", "Ti 1.35 3.62 -2.49", "Ti -3.81 0.64 -2.49"]}}, "lone_adatom": {"binding_against_the_free_atom_eV": {"PBEsol": 4.95, "r²SCAN+rVV10": 4.42, "RPBE": 4.2}, "in_PBEsol": {"each_atom's_nearest_in_the_slab_ang": ["Ti 2.65, Ti 2.65, Ti 2.66"], "heights_over_the_clean_slab's_highest_atom_but_H_ang": [2.03], "largest_move_of_a_slab_atom_but_H_ang": 0.06, "bader_charge_e": -0.03, "atoms'_Hirshfeld_moments_muB": [1.6], "moment_of_the_cell_muB": -2.8, "work_function_eV": 3.92}}, "free_atom's_unpaired_electrons": {"PBEsol": 4.0, "r²SCAN+rVV10": 4.0, "RPBE": 3.7}, "bulk_metal_cohesive_energy_eV": {"PBEsol": 5.82, "r²SCAN+rVV10": 4.88, "RPBE": 4.81}, "clean_slab_in_PBEsol": {"work_function_eV": 4.6}, "other_runs": "Those of the lone adatom, the clean slab and the other references are in this pair's record of two atoms, and each smaller cluster's in its own.", "notes_on_the_results": {"doubts": ["Under the heaped cluster of 5, the slab's own moment changed by -7 μB in PBEsol.", "With 6 Ti a learned potential gave a lower structure that came too near its periodic image, such as an endless chain, so a larger cell may hold a lower and longer shape.", "The program questioned the state or energy of the lone adatom in RPBE (unconfirmed_state).", "The clean slab is magnetic in PBEsol, r²SCAN+rVV10 and RPBE, which may be an artefact, and the energies there include whatever of that magnetism the metal quenches."]}, "run_times": ["relaxations with a learned potential, and not DFT, 5 runs (102 atoms): 1 to 28 s each on one shared H100.", "search for a cluster's structures on the learned potential PET-MAD-S v1.6.0 (102 atoms): 421 s on 8 vCPUs (Intel Xeon).", "search for a cluster's structures on the learned potential PET-OMat-S v1.0.0 (102 atoms): 530 s on 8 vCPUs (Intel Xeon).", "PBEsol points of a first look at a cluster, in the DFT code, 10 runs (102 atoms): 119 to 586 s each on 16 vCPUs (AMD EPYC, Intel Xeon).", "PBEsol points of a first look at a cluster (first steps chosen on PET-MAD-S v1.6.0, corrected to them), in the DFT code, 5 runs (102 atoms): 257 to 2,050 s each on 16 vCPUs (AMD EPYC, Intel Xeon).", "PBEsol points of a first look at a cluster (first steps chosen on PET-OMat-S v1.0.0, corrected to them), in the DFT code, 4 runs (102 atoms): 201 to 710 s each on 16 vCPUs (AMD EPYC, Intel Xeon).", "PBEsol points that relax a cluster, in the DFT code, 3 runs (102 atoms): 392 to 644 s each on 16 vCPUs (Intel Xeon).", "PBEsol points that relax a cluster (first steps chosen on PET-OMat-S v1.0.0, corrected to them), in the DFT code (102 atoms): 753 s on 16 vCPUs (AMD EPYC).", "PBEsol points that relax a cluster, with the search for lower states (first steps chosen on PET-MAD-S v1.6.0, corrected to them), in the DFT code (102 atoms): 391 s on 32 vCPUs (AMD EPYC).", "PBEsol points that relax a cluster, with the search for lower states, in the DFT code (102 atoms): 1,347 s on 32 vCPUs (Intel Xeon).", "PBEsol points that relax a cluster, with the search for lower states (first steps chosen on PET-OMat-S v1.0.0, corrected to them), in the DFT code (102 atoms): 1,479 s on 32 vCPUs (Intel Xeon).", "r²SCAN+rVV10 points that relax a cluster, with the search for lower states (first steps chosen on PET-MAD-S v1.6.0, corrected to them), in the DFT code (102 atoms): 2,460 s on 32 vCPUs (Intel Xeon).", "RPBE points that relax a cluster, with the search for lower states (first steps chosen on PET-MAD-S v1.6.0, corrected to them), in the DFT code (102 atoms): 1,034 s on 32 vCPUs (AMD EPYC 9755).", "PBEsol single points of a cluster lifted off its slab, with the search for lower states, in the DFT code, 2 runs (6 atoms): 113 to 267 s each on 8 vCPUs (AMD EPYC, AMD EPYC 9755).", "r²SCAN+rVV10 points that relax a cluster, with the search for lower states (first steps chosen on PET-OMat-S v1.0.0, corrected to them), in the DFT code (102 atoms): 6,315 s on 32 vCPUs (AMD EPYC 9755).", "RPBE points that relax a cluster, with the search for lower states (first steps chosen on PET-OMat-S v1.0.0, corrected to them), in the DFT code (102 atoms): 950 s on 32 vCPUs (AMD EPYC)."]}